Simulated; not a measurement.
{"formula": "Y3Rh9Zn3Si2", "space_group": "P-62m", "property": "plasma frequency and Fermi velocity", "method": {"name": "r²SCAN", "program": "The DFT code and BoltzTraP2 26.3.1", "known_error": "In our tests on 28 metals, its plasma frequencies missed the measured ones by 13% in the median and were mostly too high, most of all in the magnets Fe and FeSn, at 1.7 and 2.6 times the measured."}, "notes": ["BoltzTraP2 interpolated the bands from 480 irreducible k-points. The sums over the Fermi surface are at 300 K, without spin–orbit coupling. The plasma frequency is Drude's, unscreened. All electrons are taken to have one mean free path λ, which isn't calculated. Correlations that make electrons heavier are left out."], "values": {"plasma_frequency_eV": 2.85, "rms_fermi_velocity_1e5_m_per_s": 3.68, "resistivity_times_mean_free_path_1e-16_ohm_m2": 25.3, "lowest_plasma_frequency_eV": 2.8, "highest_plasma_frequency_eV": 2.87, "resistivity_times_mean_free_path_along_best_axis_1e-16_ohm_m2": 22.1, "resistivity_times_mean_free_path_along_worst_axis_1e-16_ohm_m2": 27.3}, "structure": {"cell": {"a": 9.617, "c": 3.319}, "sites": [["Y", "3f", 0.3949, 0, 0], ["Rh", "3g", 0.1646, 0, 0.5], ["Rh", "6k", 0.1778, 0.7026, 0.5], ["Zn", "3f", 0.7647, 0, 0], ["Si", "2c", "1/3", "2/3", 0]], "relaxed_in": "r²SCAN", "starting_structure": "a guess, made by putting other elements into another crystal's structure, and relaxing or resizing it with learned potentials"}, "ground_state": {"method": "r²SCAN", "program": "dft", "energy_above_hull_meV_per_atom": 5, "magnetic_order": "none"}, "notes_on_the_results": {"notes": ["The plasma frequency is 2.87 eV in the ab plane and 2.80 along c, with a root mean square of 2.85. On their own k-mesh, these sums have 0.36 states per eV and atom at the Fermi level.", "The resistivity times λ is 27.3 × 10⁻¹⁶ Ω m² in the ab plane and 22.1 along c, with a harmonic mean of 25.3."]}, "run_times": {"this_property": ["r²SCAN single point with band energies, 7 runs (17 atoms, 192 k-points): from 16 s (bands at 40 k-points) to 75 s (bands at 480 k-points) on 16 vCPUs (AMD EPYC), summing to 5.2 min.", "BoltzTraP2, band interpolation and Boltzmann transport, 4 runs (17 atoms, 10 bands): from 3 s (40 irreducible k-points) to 5 s (480 irreducible k-points) on 4 vCPUs (Intel Xeon), summing to 14 s.", "Together these used 84 vCPU-minutes."]}}